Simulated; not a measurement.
{"material": "P-3m1 Sb₂Te(0001) on Pca2₁ HfO₂(100)", "family": "metals on semiconductors and insulators", "design": {"substrate": "HfO2 Pca2_1", "film": "Sb2Te", "fit": 1}, "method": "One abrupt interface between two stoichiometric slabs in vacuum, at 0 K, with the film strained to the substrate. Indices are on the axes of each space group's standard setting. Each crystal was relaxed beforehand in r²SCAN+rVV10 in VASP. The learned potential PET-MAD ranked its faces and endings, and with D3 chose the arrangement, and but for magnetic metals and some other magnets set the film's thinning and inner displacements and each slab's far face, which DFT holds as they are. r²SCAN+rVV10 in our DFT code (PAW, 480 eV, dipole correction) relaxed up to 6 Å on each side of the interface, and the same atoms of each slab alone, for up to three pairs of endings. The values are those of the pair with the highest work of separation less the cost of its two cuts, which is the potential's less what the bare slabs gain in DFT. Band edges are those of the unstrained bulk crystals in HSE06, plus any spin–orbit shift from r²SCAN in VASP, lined up by the atoms' potentials in each slab's middle, and followed to the interface along any field there.", "check_against_measurements": {"summary": "The barriers were compared with published measurements on 249 pairs, whatever face was measured and with a pair's two barriers related by its measured gap, and were 0.45 eV off for electrons and 0.53 for holes (root mean square), with the largest misses on wide gaps. Their differences between two substrates under one metal beat predicting none, though for electrons only narrowly without the gaps of over 5 eV, but those between two metals on one substrate didn't: they were 0.44 eV off against 0.38, though 70% of those measured at 0.2 eV or more had the right sign. The works were compared with those of 62 pairs, mostly from liquid drops on ceramics or glass and then raised by 28% (the median by which the solid metals' calculated surface energies exceed their liquids' measured surface tensions), and were 0.76 J/m² too high on average, most of all on nitrides, SiC and diamond, and their differences were worse than predicting none (1.04 against 0.54 J/m²). The dipole is unchecked. Where two metals' barriers were calculated to differ by 0.65 eV or more, the measured difference was typically a third of that, so a ranking of metals is the calculation's, and may not hold in real contacts. The 25 electron barriers that were calculated at 0.6 eV or less, with 1.5 eV or more for holes, were 0.5 eV too low on average. About a fifth of the library was added after this comparison: most of its magnets, ordered alloys and semimetals, every crystal of over 24 atoms, and those with Pr, Nd or a noble gas. Eleven electron barriers with those metals, seven of them Cr's, were then 0.77 eV off, or 0.43 without Cr on BN, which was 2.2 eV too low. Three more were stopped unfinished.", "properties": {"electron barrier": {"bar": "missed, with an error in a change of substrate of 0.63 eV, against a bar of 0.40 and 1.31 for predicting no change", "least_change_taken_as_resolved": "0.65 eV"}, "hole barrier": {"bar": "missed, with an error in a change of substrate of 0.80 eV, against a bar of 0.40 and 1.71 for predicting no change", "least_change_taken_as_resolved": "0.8 eV"}}, "failed": {"a barrier's change between two metals on one substrate": "an error of 0.44 eV, against a bar of 0.40 and 0.38 for predicting no change", "work of separation": "an error in a change of 1.04 J/m², against a bar of 0.45 and 0.54 for predicting no change"}}, "known_limit": "Against measurements of liquid metals on crystals with a gap, this method's works of separation did worse than predicting no change. They are those of ideal, clean faces, and can be many times the measured ones, above all on diamond, SiC and nitrides.", "warnings": ["Nothing tests how far the two crystals would react in time, or whether this interface could be grown. Other faces, endings or oxygen contents can give very different values."], "caution": "Some of these results are doubtful; see the notes after them.", "substrate": {"formula": "HfO2", "space_group": "Pca2_1", "lattice_lengths_A": [5.223, 5.015, 5.037], "face": "(100)", "cells_in_the_ending": 1, "outer_planes_before_relaxing": "O, O at 0.5 Å, Hf at 1.1 Å, Hf at 1.4 Å (the cut goes through a plane of O₂, and leaves it partly filled, with O)", "on_the_relaxed_bare_face": "each element's outermost atom lies at a depth of 0.0 Å for O and 0.9 Å for Hf", "hse06_gap_eV": 6.04, "r2scan_rvv10_gap_without_spin_orbit_coupling_eV": 4.95, "spin_orbit_coupling_included": true, "bare_ionisation_energy_eV": 8.8, "bare_electron_affinity_eV": 2.76}, "film": {"formula": "Sb2Te", "space_group": "P-3m1", "lattice_lengths_A": [4.316, 4.316, 17.768], "face": "(0001)", "cells_in_the_ending": 1, "outer_planes_before_relaxing": "Sb, Sb at 1.5 Å", "on_the_relaxed_bare_face": "each element's outermost atom lies at a depth of 0.0 Å for Sb and 8.3 Å for Te", "note": "The lattice lengths are the unstrained crystal's, and the bare levels the strained film's.", "bare_work_function_eV": 4.13}, "fit": "5 cells of Sb₂Te(0001) on 3 of HfO₂(100), with [1-100] along [011], in 75.8 Å² and 171 atoms; the film is strained by −1.2% and −4.9% in the plane and +4.9% along its normal", "values": {"electron_barrier_eV": 1.93, "hole_barrier_eV": 4.11, "work_of_separation_J_per_m2": 0.41, "shortest_distance_across_A": 3.04, "interface_dipole_eV": -0.56}, "standard_errors": {}, "definitions": {"electron_barrier_eV": "The substrate's conduction edge less the Fermi level.", "hole_barrier_eV": "The Fermi level less the substrate's valence edge.", "work_of_separation_J_per_m2": "The energy to part the interface into two relaxed slabs, with the film still strained.", "shortest_distance_across_A": "The shortest distance between an atom of the substrate and one of the film.", "interface_dipole_eV": "How far joining raises the film's levels against the substrate's, from where a common vacuum level puts them."}, "search": ["the learned potential PET-MAD, with D3's dispersion, relaxed 32 placings of 2 pairs of endings, and has a work of separation of 0.49 J/m² for this one", "HfO₂ ends, before relaxing and in one cell of its face, in O, O at 0.5 Å, Hf at 1.1 Å, Hf at 1.4 Å (the cut goes through a plane of O₂, and leaves it partly filled, with O)", "Sb₂Te ends, before relaxing and in one cell of its face, in Sb, Sb at 1.5 Å"], "other_endings": ["in the same DFT with Sb₂Te ending in Te, Sb at 1.7 Å, which ranks 0.06 J/m² behind: electron barrier 1.84 eV, hole barrier 4.20 eV, dipole −0.48 eV and work of separation 0.35 J/m², with a bare work function of 4.12 eV for Sb₂Te and Te–O nearest across (its joined cell's furthest atom, of O, moved 0.57 Å)"], "bonding": "shortest distance across 3.04 Å (Sb–O, the film's atom first); contacts within 1.17 times their covalent radii and 0.7 Å of both atoms' shortest: Sb–Hf 6.6 per nm² at 3.24–3.64 Å", "structure": {"cell_A": [[5.015, 5.037, 0.0], [-10.029, 5.037, 0.0], [0.0, 0.0, 50.4]], "symbols": "O O Hf Hf O O O O Hf Hf O O O O Hf Hf O O O O Hf Hf O O O O Hf Hf O O O O Hf Hf O O O O Hf Hf O O O O Hf Hf O O O O Hf Hf O O O O Hf Hf O O O O Hf Hf O O O O Hf Hf O O O O Hf Hf O O O O Hf Hf O O O O Hf Hf O O O O Hf Hf O O O O Hf Hf O O O O Hf Hf O O O O Hf Hf O O O O Hf Hf O O O O Hf Hf O O Te Sb Te Sb Te Sb Sb Sb Sb Te Sb Te Sb Te Sb Sb Sb Sb Te Sb Te Sb Te Sb Sb Sb Sb Te Sb Te Sb Te Sb Sb Sb Sb Te Sb Te Sb Te Sb Sb Sb Sb", "substrate_atoms": 126, "positions_from_the_learned_potential_A": [[-5.0, 3.82, 7.18], [-2.55, 6.16, 7.36], [-3.81, 7.57, 8.11], [-1.22, 4.99, 8.29], [-2.29, 8.47, 8.98], [-4.93, 6.32, 9.23], [-4.91, 8.83, 9.77], [-2.28, 5.88, 10.1], [-1.2, 7.55, 10.7], [-3.84, 5.01, 11.03], [-2.84, 8.31, 11.6], [-0.18, 6.3, 12.02], [-5.21, 3.77, 12.32], [-2.87, 5.73, 12.81], [-3.85, 7.56, 13.33], [-1.17, 5.04, 13.67], [-2.15, 8.25, 14.19], [-4.81, 6.3, 14.73], [-4.81, 8.82, 14.89], [-2.15, 5.73, 15.42], [-1.17, 7.56, 15.94], [-3.85, 5.04, 16.28], [-2.87, 8.25, 16.8], [-0.2, 6.3, 17.34], [-5.22, 3.78, 17.5], [-2.87, 5.73, 18.04], [-3.85, 7.56, 18.55], [-1.17, 5.04, 18.89], [-2.15, 8.25, 19.41], [-4.83, 6.29, 19.92], [-4.84, 8.82, 20.23], [-2.18, 5.79, 20.64], [-1.19, 7.54, 21.19], [-3.83, 5.05, 21.52], [-2.76, 8.39, 22.13], [-0.09, 6.35, 22.47], [-5.12, 3.85, 23.0], [-2.71, 5.94, 23.27], [-3.77, 7.54, 23.9], [-1.2, 5.04, 24.13], [-2.45, 8.71, 24.87], [-5.03, 6.4, 25.06], [-5.0, 8.85, 7.18], [-7.57, 6.16, 7.36], [1.2, 2.53, 8.11], [-6.24, 4.99, 8.29], [2.72, 3.43, 8.98], [0.08, 1.29, 9.23], [0.11, 3.79, 9.77], [-7.29, 5.88, 10.1], [-6.21, 7.55, 10.7], [-8.85, 5.01, 11.03], [2.18, 3.27, 11.6], [-5.2, 6.3, 12.02], [-5.21, 8.81, 12.32], [-7.88, 5.73, 12.81], [1.17, 2.52, 13.33], [-6.18, 5.04, 13.67], [2.87, 3.21, 14.19], [0.2, 1.26, 14.73], [0.2, 3.78, 14.89], [-7.16, 5.73, 15.42], [-6.18, 7.56, 15.94], [-8.86, 5.04, 16.28], [2.15, 3.21, 16.8], [-5.22, 6.3, 17.34], [-5.22, 8.82, 17.5], [-7.88, 5.73, 18.04], [1.17, 2.52, 18.55], [-6.18, 5.04, 18.89], [2.87, 3.21, 19.41], [0.19, 1.26, 19.92], [0.18, 3.79, 20.21], [-7.2, 5.78, 20.64], [-6.21, 7.52, 21.18], [-8.86, 5.05, 21.53], [2.26, 3.37, 22.1], [-5.1, 6.36, 22.48], [-5.09, 8.9, 23.06], [-7.73, 5.96, 23.23], [1.26, 2.52, 23.87], [-6.21, 5.1, 24.12], [2.57, 3.65, 24.85], [0.04, 1.42, 25.07], [0.01, 3.82, 7.18], [2.46, 6.16, 7.36], [-3.81, 2.53, 8.11], [3.79, 4.99, 8.29], [-2.29, 3.43, 8.98], [0.08, 6.32, 9.23], [-4.91, 3.79, 9.77], [2.74, 5.88, 10.1], [-1.2, 2.52, 10.7], [1.18, 5.01, 11.03], [-2.84, 3.27, 11.6], [-0.18, 1.26, 12.02], [-0.19, 3.77, 12.32], [2.15, 5.73, 12.81], [-3.85, 2.52, 13.33], [3.85, 5.04, 13.67], [-2.15, 3.21, 14.19], [0.2, 6.3, 14.73], [-4.81, 3.78, 14.89], [2.87, 5.73, 15.42], [-1.17, 2.52, 15.94], [1.17, 5.04, 16.28], [-2.87, 3.21, 16.8], [-0.2, 1.26, 17.34], [-0.2, 3.78, 17.5], [2.15, 5.73, 18.04], [-3.85, 2.52, 18.55], [3.85, 5.04, 18.89], [-2.15, 3.21, 19.41], [0.19, 6.29, 19.92], [-4.83, 3.78, 20.22], [2.84, 5.8, 20.64], [-1.19, 2.5, 21.19], [1.19, 5.06, 21.51], [-2.76, 3.36, 22.13], [-0.12, 1.3, 22.49], [-0.1, 3.83, 22.97], [2.3, 5.95, 23.28], [-3.81, 2.49, 23.89], [3.84, 5.12, 24.17], [-2.48, 3.64, 24.87], [-0.03, 6.37, 25.06], [0.21, 1.57, 43.22], [-2.11, 2.27, 41.49], [3.59, 4.99, 39.46], [0.28, 1.66, 37.47], [-2.05, 2.35, 35.72], [3.6, 4.99, 32.98], [0.27, 1.65, 31.4], [-2.01, 2.42, 28.93], [3.68, 5.09, 27.43], [-2.8, 4.59, 43.22], [-5.12, 5.29, 41.49], [-4.43, 2.97, 39.46], [-2.73, 4.68, 37.47], [-5.06, 5.37, 35.72], [-4.42, 2.98, 32.98], [-2.73, 4.68, 31.4], [-5.04, 5.42, 29.03], [-4.39, 3.12, 27.43], [1.21, 5.6, 43.22], [-1.11, 6.3, 41.49], [-0.42, 3.98, 39.46], [1.28, 5.69, 37.47], [-1.05, 6.38, 35.72], [-0.41, 3.98, 32.98], [1.28, 5.69, 31.4], [-0.99, 6.41, 29.01], [-0.33, 4.11, 27.38], [-5.81, 7.61, 43.22], [1.9, 3.27, 41.49], [-7.44, 5.99, 39.46], [-5.74, 7.71, 37.47], [1.96, 3.36, 35.72], [-7.43, 6.0, 32.98], [-5.74, 7.7, 31.4], [1.99, 3.38, 28.92], [-7.33, 6.08, 27.38], [-6.81, 3.58, 43.22], [-4.12, 9.32, 41.49], [-3.43, 7.0, 39.46], [-6.74, 3.68, 37.47], [-4.06, 9.4, 35.72], [-3.42, 7.01, 32.98], [-6.75, 3.67, 31.41], [-4.0, 9.44, 28.96], [-3.31, 7.06, 27.45]], "relaxed_positions_A": [[-5.0, 3.82, 7.18], [-2.55, 6.16, 7.36], [-3.81, 7.57, 8.11], [-1.22, 4.99, 8.29], [-2.29, 8.47, 8.98], [-4.93, 6.32, 9.23], [-4.91, 8.83, 9.77], [-2.28, 5.88, 10.1], [-1.2, 7.55, 10.7], [-3.84, 5.01, 11.03], [-2.84, 8.31, 11.6], [-0.18, 6.3, 12.02], [-5.21, 3.77, 12.32], [-2.87, 5.73, 12.81], [-3.85, 7.56, 13.33], [-1.17, 5.04, 13.67], [-2.15, 8.25, 14.19], [-4.81, 6.3, 14.73], [-4.81, 8.82, 14.89], [-2.15, 5.73, 15.42], [-1.17, 7.56, 15.94], [-3.85, 5.04, 16.28], [-2.87, 8.25, 16.8], [-0.2, 6.3, 17.34], [-5.22, 3.78, 17.5], [-2.87, 5.73, 18.04], [-3.85, 7.56, 18.55], [-1.17, 5.04, 18.89], [-2.15, 8.25, 19.41], [-4.82, 6.29, 19.9], [-4.84, 8.82, 20.21], [-2.17, 5.77, 20.64], [-1.18, 7.54, 21.19], [-3.82, 5.04, 21.52], [-2.78, 8.36, 22.09], [-0.11, 6.33, 22.46], [-5.13, 3.83, 22.99], [-2.71, 5.93, 23.26], [-3.77, 7.52, 23.9], [-1.2, 5.03, 24.13], [-2.45, 8.69, 24.83], [-5.03, 6.4, 25.04], [-5.0, 8.85, 7.18], [-7.57, 6.16, 7.36], [1.2, 2.53, 8.11], [-6.24, 4.99, 8.29], [2.72, 3.43, 8.98], [0.08, 1.29, 9.23], [0.11, 3.79, 9.77], [-7.29, 5.88, 10.1], [-6.21, 7.55, 10.7], [-8.85, 5.01, 11.03], [2.18, 3.27, 11.6], [-5.2, 6.3, 12.02], [-5.21, 8.81, 12.32], [-7.88, 5.73, 12.81], [1.17, 2.52, 13.33], [-6.18, 5.04, 13.67], [2.87, 3.21, 14.19], [0.2, 1.26, 14.73], [0.2, 3.78, 14.89], [-7.16, 5.73, 15.42], [-6.18, 7.56, 15.94], [-8.86, 5.04, 16.28], [2.15, 3.21, 16.8], [-5.22, 6.3, 17.34], [-5.22, 8.82, 17.5], [-7.88, 5.73, 18.04], [1.17, 2.52, 18.55], [-6.18, 5.04, 18.89], [2.87, 3.21, 19.41], [0.2, 1.25, 19.91], [0.19, 3.79, 20.2], [-7.19, 5.77, 20.63], [-6.2, 7.52, 21.19], [-8.85, 5.04, 21.53], [2.24, 3.34, 22.07], [-5.12, 6.33, 22.46], [-5.1, 8.88, 23.03], [-7.73, 5.94, 23.22], [1.23, 2.49, 23.88], [-6.22, 5.09, 24.13], [2.57, 3.6, 24.81], [0.04, 1.38, 25.05], [0.01, 3.82, 7.18], [2.46, 6.16, 7.36], [-3.81, 2.53, 8.11], [3.79, 4.99, 8.29], [-2.29, 3.43, 8.98], [0.08, 6.32, 9.23], [-4.91, 3.79, 9.77], [2.74, 5.88, 10.1], [-1.2, 2.52, 10.7], [1.18, 5.01, 11.03], [-2.84, 3.27, 11.6], [-0.18, 1.26, 12.02], [-0.19, 3.77, 12.32], [2.15, 5.73, 12.81], [-3.85, 2.52, 13.33], [3.85, 5.04, 13.67], [-2.15, 3.21, 14.19], [0.2, 6.3, 14.73], [-4.81, 3.78, 14.89], [2.87, 5.73, 15.42], [-1.17, 2.52, 15.94], [1.17, 5.04, 16.28], [-2.87, 3.21, 16.8], [-0.2, 1.26, 17.34], [-0.2, 3.78, 17.5], [2.15, 5.73, 18.04], [-3.85, 2.52, 18.55], [3.85, 5.04, 18.89], [-2.15, 3.21, 19.41], [0.2, 6.29, 19.9], [-4.83, 3.78, 20.2], [2.85, 5.78, 20.63], [-1.18, 2.5, 21.2], [1.2, 5.05, 21.52], [-2.78, 3.33, 22.09], [-0.12, 1.28, 22.46], [-0.11, 3.82, 22.96], [2.29, 5.93, 23.27], [-3.82, 2.47, 23.89], [3.82, 5.09, 24.18], [-2.48, 3.62, 24.83], [-0.02, 6.35, 25.03], [0.19, 1.53, 43.24], [-2.13, 2.23, 41.51], [3.57, 4.95, 39.48], [0.26, 1.62, 37.49], [-2.07, 2.31, 35.74], [3.58, 4.95, 32.99], [0.25, 1.61, 31.42], [-2.05, 2.41, 28.88], [3.65, 5.06, 27.42], [-2.82, 4.55, 43.24], [-5.14, 5.25, 41.51], [-4.45, 2.93, 39.48], [-2.75, 4.64, 37.49], [-5.08, 5.33, 35.74], [-4.44, 2.94, 32.99], [-2.75, 4.64, 31.43], [-5.07, 5.42, 29.04], [-4.44, 3.15, 27.41], [1.19, 5.56, 43.24], [-1.13, 6.26, 41.51], [-0.44, 3.94, 39.48], [1.26, 5.65, 37.49], [-1.07, 6.34, 35.74], [-0.43, 3.95, 32.99], [1.27, 5.64, 31.43], [-0.97, 6.38, 29.0], [-0.33, 4.08, 27.34], [-5.83, 7.57, 43.24], [1.88, 3.23, 41.51], [-7.46, 5.95, 39.48], [-5.76, 7.67, 37.49], [1.94, 3.32, 35.74], [-7.45, 5.96, 32.99], [-5.76, 7.66, 31.43], [1.96, 3.34, 28.92], [-7.34, 6.06, 27.37], [-6.83, 3.54, 43.24], [-4.13, 9.28, 41.51], [-3.45, 6.96, 39.48], [-6.76, 3.64, 37.49], [-4.07, 9.36, 35.74], [-3.44, 6.97, 32.99], [-6.76, 3.63, 31.43], [-4.01, 9.42, 28.93], [-3.31, 7.02, 27.47]], "largest_force_eV_per_A": 0.058}, "notes_on_the_results": {"warnings": ["HfO₂'s bare levels, and so the dipole, are those of its partly filled plane, and may be far from a real surface's. So may the line-up, where the crystals hardly bond.", "Sb₂Te has few states at its Fermi level, which its faces, strain or doping can therefore move, and it's calculated without spin–orbit coupling."]}, "run_times": ["structure search with the learned potential PET-MAD and D3 (171 atoms): 390 s on 16 vCPUs (AMD EPYC).", "r²SCAN+rVV10 potentials and edges of a bulk crystal in our DFT code (12 atoms): 10 s on 16 vCPUs (Intel Xeon).", "HSE06 band edges of a bulk crystal in our DFT code (12 atoms): 11 s on 16 vCPUs (AMD EPYC).", "r²SCAN+rVV10 relaxation of a slab in our DFT code, 5 runs (45 to 171 atoms): 63 to 2,314 s each on 16 vCPUs (AMD EPYC, Intel Xeon).", "r²SCAN+rVV10 single point of a slab in our DFT code, 2 runs (171 atoms): 645 to 655 s each on 60 vCPUs (Intel Xeon).", "r²SCAN+rVV10 single point of a slab in our DFT code, 3 runs (45 to 126 atoms): 130 to 468 s each on 16 vCPUs (AMD EPYC, Intel Xeon)."]}